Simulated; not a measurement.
{"formula": "Nb12MoO33", "space_group": "P1", "property": "effective masses", "method": {"name": "r²SCAN without spin–orbit coupling or phonons, as the bare bands' conductivity masses, averaged over each edge's carriers at 300 K", "program": "The DFT code and BoltzTraP2 26.3.1", "known_error": "We have no test on bands as narrow as its holes', whose masses depend strongly on the functional, and whose real carriers often hop as small polarons, while in our tests the electrons' masses of 12 semiconductors were 8% off HSE06's."}, "notes": ["A carrier's mass is the harmonic mean over directions.", "The distance to the next band is the least at one k-point, among the states within 0.1 eV of the edge.", "Values are capped at 50 mₑ. A heavier mass is only rough, and the interpolation's noise can make it far too light.", "Coordinates of k are in the reciprocal axes of the conventional cell.", "The remaining notes are on the crystal's structure and ground state.", "The gap in r²SCAN is typically 20 to 30% too narrow, by our tests."], "structure": {"cell": {"a": 3.822, "b": 11.373, "c": 15.068, "alpha": 83.55, "beta": 82.77, "gamma": 80.34}, "sites": [["Nb", "1a", 0, 0, 0], ["Nb", "1a", 0.0145, 0.2375, 0.6678], ["Nb", "1a", 0.0901, 0.4723, 0.3324], ["Nb", "1a", 0.1669, 0.9077, 0.7603], ["Nb", "1a", 0.2147, 0.1429, 0.4242], ["Nb", "1a", 0.3398, 0.8138, 0.5188], ["Nb", "1a", 0.6001, 0.7538, 0.0548], ["Nb", "1a", 0.7091, 0.4247, 0.1494], ["Nb", "1a", 0.7624, 0.66, 0.8134], ["Nb", "1a", 0.8244, 0.0953, 0.2413], ["Nb", "1a", 0.9137, 0.3302, 0.9059], ["Nb", "1a", 0.9329, 0.5676, 0.5737], ["Mo", "1a", 0.2133, 0.7838, 0.2868], ["O", "1a", 0.0124, 0.5293, 0.4425], ["O", "1a", 0.0357, 0.6541, 0.2727], ["O", "1a", 0.0713, 0.8041, 0.0556], ["O", "1a", 0.0872, 0.9426, 0.883], ["O", "1a", 0.1118, 0.063, 0.7119], ["O", "1a", 0.1369, 0.1846, 0.5365], ["O", "1a", 0.1607, 0.3093, 0.3679], ["O", "1a", 0.186, 0.4379, 0.1839], ["O", "1a", 0.2427, 0.7079, 0.8065], ["O", "1a", 0.2588, 0.8481, 0.6356], ["O", "1a", 0.2863, 0.9663, 0.4627], ["O", "1a", 0.3126, 0.0914, 0.2777], ["O", "1a", 0.3799, 0.3329, 0.918], ["O", "1a", 0.417, 0.6125, 0.5575], ["O", "1a", 0.4318, 0.7525, 0.3849], ["O", "1a", 0.4981, 0.8151, 0.1888], ["O", "1a", 0.5147, 0.9551, 0.0162], ["O", "1a", 0.5484, 0.2347, 0.6557], ["O", "1a", 0.6109, 0.4762, 0.2959], ["O", "1a", 0.6429, 0.6013, 0.1109], ["O", "1a", 0.6713, 0.7195, 0.938], ["O", "1a", 0.6868, 0.8597, 0.7672], ["O", "1a", 0.7386, 0.1297, 0.3897], ["O", "1a", 0.7663, 0.2583, 0.2058], ["O", "1a", 0.7888, 0.383, 0.0371], ["O", "1a", 0.8172, 0.5047, 0.8618], ["O", "1a", 0.8427, 0.625, 0.6906], ["O", "1a", 0.8617, 0.7635, 0.518], ["O", "1a", 0.8921, 0.9135, 0.3009], ["O", "1a", 0.9134, 0.0383, 0.1312], ["O", "1a", 0.9413, 0.1583, 0.9605], ["O", "1a", 0.9638, 0.2838, 0.7869], ["O", "1a", 0.9897, 0.4093, 0.6131]], "relaxed_in": "r²SCAN", "starting_structure": "a guess, made by putting other elements into another crystal's structure, and relaxing or resizing it with learned potentials"}, "values": {"electron_mass_mₑ": 0.94, "electron_masses_by_direction_mₑ": {"along a": 0.43, "at 12° from c": 1.8, "at 10° from the normal to the ac plane": 3.1}, "electron_density_of_states_mass_mₑ": 1.1, "effective_density_of_conduction_states_at_300_K_per_cm3": 2.8e+19, "conduction_bottom_at": "Γ", "distance_to_the_next_conduction_band_eV": 0.14, "hole_mass_mₑ": 8.0, "hole_masses_by_direction_mₑ": {"along a": 3.5, "at 2° from [01−1]": 14, "at 14° from [1−1−1]": "over 50"}, "hole_density_of_states_mass_mₑ": 7.3, "effective_density_of_valence_states_at_300_K_per_cm3": 5e+20, "valence_top_at": "zone-boundary point k = (0.5, 0, 0)", "distance_to_the_next_valence_band_eV": 0.01}, "ground_state": {"method": "r²SCAN", "program": "dft", "energy_above_hull_meV_per_atom": 0, "magnetic_order": "none"}, "notes_on_the_results": {"notes": ["Holes, whose edge lies at the zone-boundary point k = (0.5, 0, 0): 3.49 mₑ along a, 13.5 at 2° from [01−1] and 71 at 14° from [1−1−1], with a harmonic mean of 8.00. Their density-of-states mass, with all bands and valleys, is 7.32 mₑ. At the edge's own wavevector, the next band lies 0.06 eV lower. Among the states within 0.1 eV of the edge, that vertical distance falls to about 0.01 eV."]}, "run_times": {"this_property": ["r²SCAN single point with band energies, 6 runs (46 atoms, 16 k-points): from 22 s (bands at 1 k-point) to 6.8 min (bands at 300 k-points) on 16 vCPUs (AMD EPYC), summing to 18 min.", "BoltzTraP2, band interpolation and Boltzmann transport (46 atoms, 12 bands, 574 irreducible k-points): 8 s on 4 vCPUs (AMD EPYC).", "Together these used 4.9 vCPU-hours."]}}